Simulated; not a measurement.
{"property": "nucleation of a metal on a surface: a small cluster, flat against heaped", "metal": "Ag", "atoms": 6, "substrate": "bare RuO₂(110)", "series": ["Ag clusters on bare RuO₂(110), by the number of atoms", "Clusters of 6 atoms on bare RuO₂(110), by the metal", "Clusters of 6 Ag atoms, by the substrate"], "slab": "The slab was cut from the bulk crystal, with 3 trilayers. The lowest is held at the bulk's places. Its cell has 108 atoms. This slab's lowest state is magnetic in r²SCAN+rVV10, and more weakly so in RPBE, which wasn't checked against a measurement.", "method": "Plane-wave PAW DFT, with a dipole correction, a 3×3 k-mesh and 0.15 eV of Gaussian smearing, from which the energies are extrapolated to none. PBEsol (cutoff 510 eV) chose the structures. r²SCAN+rVV10 (570 eV) and RPBE (510 eV) relaxed those again wherever they give a value, with no wider search. All are on r²SCAN+rVV10's lattice. In the DFT code each final energy had a search for lower electronic states with collinear spins, which doesn't try every magnetic order. There is no spin–orbit, zero-point or thermal term, and no vibrations were calculated. The free atom is in each method's lowest state, which needn't be the real atom's.", "search": "The learned potentials PET-MAD-S v1.6.0 and PET-OMat-S v1.0.0 (with D3) and a third one relaxed 490 random, grown and altered starts, and any that split or came within 4.3 Å of its periodic image was dropped. PBEsol at 450 eV on a 2×2 k-mesh shifted off Γ began to relax 22 of their low structures, and went on with 8, of which 4 had the full settings. A potential also chose some of the relaxations' steps, but every structure here ends on DFT's own forces (at most 0.06 eV/Å, or 0.08 in the other relaxed methods).", "definitions": "A cluster is heaped if an atom sits on top of others, or stands over 1.2 Å above one and clearly further from the slab, so an upright one counts. Any other is called flat, and can be tilted, puckered or even three-dimensional. Either may be a saddle. One under which a bond of the slab has parted counts apart, as reacted. Reactions, alloying and defects weren't searched for. But for their difference, the energies are of the lower of flat and heaped, and a positive binding is a gain.", "known_errors": "This method missed our own marks against measurements. In r²SCAN+rVV10, dimers' binding on metals had a median error of 47% (0.09 eV; always guessing the measured median gives 34%), too strong in 6 of 14, with the right sign in 10 of 11 changes over 0.1 eV. Lone atoms' binding, nearly all on metals, had a median error of 26% (0.53 eV; always guessing the measured median gives 15%), too strong in 21 of 26, with the right sign in 48 of 62 changes over 0.1 eV. Whether the flat cluster of six is the lower gave the observed wetting in 50 of 59 pairs, and wrongly said 'wets' in 9 and 'does not wet' in 0, while guessing that metals alone are wetted gets 50. No nitride, silica or passivated face was among these. A search of twice the effort from another seed, on 25 random pairs of this sort, ended over 0.1 eV lower for 8 of 129 structures and as much higher for 1 (by at most 1.2 eV, or 11% of that one's binding against free atoms). It found 6 forms that the first hadn't, and missed 3. With a denser mesh (and a metal one layer thicker) or a wider sheet, the binding per atom of 12 clusters of four against free atoms moved by at most 0.09 eV (2%). Heaped less flat moved by at most 0.11 eV (10% of its mean size), but for one case whose new search missed the lowest heap, by 2.0 eV.", "doubts": ["Some of these results are doubtful; see the notes after them."], "energies_eV": {"heaped less flat, for the whole cluster (positive if flat is lower)": {"PBEsol": 0.07, "r²SCAN+rVV10": 0.38, "RPBE": -0.4}, "binding per atom, against lone adatoms": {"PBEsol": 0.79, "r²SCAN+rVV10": 0.86, "RPBE": 0.59}, "binding of the last atom, against a lone adatom": {"PBEsol": 0.7, "r²SCAN+rVV10": 0.97, "RPBE": 0.63}, "energy per atom over the bulk metal": {"PBEsol": 0.66, "r²SCAN+rVV10": 0.6, "RPBE": 0.42}, "binding per atom, against free atoms": {"PBEsol": 2.43, "r²SCAN+rVV10": 2.58, "RPBE": 1.6}, "binding against two clusters, of 4 and 2 atoms": {"PBEsol": 0.63, "r²SCAN+rVV10": 0.82, "RPBE": 0.65}, "binding against two clusters, of 3 and 3 atoms": {"PBEsol": 0.82, "r²SCAN+rVV10": 0.83, "RPBE": 0.22}}, "agreement_on_the_sign": {"heaped less flat, for the whole cluster (positive if flat is lower)": "the methods disagree", "binding per atom, against lone adatoms": "all 3 methods agree"}, "structures_in_PBEsol": {"surface_cell_ang": [[11.25, 0.0], [-4.16, 10.45]], "flat": {"shape": "planar", "raised_atoms": 0, "distances_between_neighbours_ang": [2.57, 2.6, 2.6, 2.74, 2.74, 2.75, 2.75], "each_atom's_nearest_in_the_slab_ang": ["O 2.21", "O 2.19", "O 2.17", "O 2.17", "O 2.20", "O 2.20"], "heights_over_the_clean_slab's_highest_atom_but_H_ang": [1.27, 1.28, 1.35, 1.36, 1.28, 1.28], "largest_move_of_a_slab_atom_but_H_ang": 0.2, "bader_charge_e": 1.47, "atoms'_Hirshfeld_moments_muB": [0.0, 0.0, 0.0, 0.0, 0.0, 0.0], "moment_of_the_cell_muB": 3.3, "work_function_eV": 4.47, "binding_within_the_cluster_lifted_off_and_frozen_eV": 8.26, "binding_of_that_frozen_cluster_to_the_slab_eV": 6.31, "distance_to_its_periodic_image_ang": 5.2, "atoms_from_its_middle_ang": ["Ag 2.96 -0.44 -0.03", "Ag 1.58 -2.65 -0.03", "Ag -0.68 -1.10 0.05", "Ag 0.67 1.09 0.06", "Ag -2.96 0.45 -0.03", "Ag -1.58 2.65 -0.03"], "nearest_slab_atoms_ang": ["O -1.73 -2.57 -1.13", "O 1.75 2.57 -1.11", "O 0.82 -4.29 -1.26", "O -0.79 4.29 -1.27", "O -4.27 -0.83 -1.25", "O 4.28 0.83 -1.26", "O 1.96 0.15 -2.53", "O -1.95 -0.15 -2.54", "O 0.60 -1.88 -2.54", "O -0.58 1.87 -2.53", "Ru -2.56 1.74 -2.53", "Ru 2.57 -1.74 -2.53", "Ru 0.01 0.00 -2.61", "O -3.18 3.61 -2.42", "O 3.20 -3.62 -2.42", "O -4.53 1.63 -2.42", "O 4.55 -1.63 -2.42", "Ru 3.02 1.78 -2.42", "Ru -3.01 -1.78 -2.42", "Ru -0.52 -3.46 -2.42", "Ru 0.55 3.45 -2.42"]}, "heaped": {"shape": "three-dimensional", "raised_atoms": 2, "distances_between_neighbours_ang": [2.67, 2.67, 2.67, 2.68, 2.68, 2.7, 2.7, 2.73, 2.73, 2.97, 2.97], "each_atom's_nearest_in_the_slab_ang": ["O 2.15", "O 2.10", "O 2.10", "O 2.15", "O 4.58", "O 4.51"], "heights_over_the_clean_slab's_highest_atom_but_H_ang": [1.28, 1.39, 1.39, 1.28, 3.43, 3.14], "largest_move_of_a_slab_atom_but_H_ang": 0.22, "bader_charge_e": 1.2, "atoms'_Hirshfeld_moments_muB": [0.0, 0.0, 0.0, 0.0, 0.0, 0.0], "moment_of_the_cell_muB": 3.7, "work_function_eV": 4.09, "binding_within_the_cluster_lifted_off_and_frozen_eV": 9.02, "binding_of_that_frozen_cluster_to_the_slab_eV": 5.49, "distance_to_its_periodic_image_ang": 7.3, "atoms_from_its_middle_ang": ["Ag -0.82 2.17 -0.70", "Ag 0.13 -1.72 -0.60", "Ag 1.65 0.52 -0.60", "Ag -2.31 -0.04 -0.70", "Ag 1.79 -1.22 1.44", "Ag -0.43 0.29 1.16"], "nearest_slab_atoms_ang": ["O 2.67 1.91 -1.79", "O -0.78 -3.19 -1.79", "O 0.12 3.66 -1.93", "O -3.35 -1.47 -1.93", "Ru -1.62 1.10 -3.22", "O 0.35 1.23 -3.18", "O -1.01 -0.78 -3.18", "O -2.26 2.98 -3.14", "O -3.60 1.00 -3.14", "Ru 0.95 -0.64 -3.24", "O 2.91 -0.52 -3.13", "O 1.56 -2.51 -3.13", "Ru 1.46 2.82 -3.11", "Ru -2.08 -2.40 -3.11"]}}, "lone_adatom": {"binding_against_the_free_atom_eV": {"PBEsol": 1.64, "r²SCAN+rVV10": 1.71, "RPBE": 1.0}, "in_PBEsol": {"each_atom's_nearest_in_the_slab_ang": ["O 2.15"], "heights_over_the_clean_slab's_highest_atom_but_H_ang": [1.21], "largest_move_of_a_slab_atom_but_H_ang": 0.22, "bader_charge_e": 0.42, "atoms'_Hirshfeld_moments_muB": [0.0], "moment_of_the_cell_muB": 4.8, "work_function_eV": 4.84}}, "free_atom's_unpaired_electrons": {"PBEsol": 1.0, "r²SCAN+rVV10": 1.0, "RPBE": 1.0}, "bulk_metal_cohesive_energy_eV": {"PBEsol": 3.09, "r²SCAN+rVV10": 3.17, "RPBE": 2.02}, "clean_slab_in_PBEsol": {"work_function_eV": 5.39}, "other_runs": "Those of the lone adatom, the clean slab and the other references are in this pair's record of two atoms, and each smaller cluster's in its own.", "notes_on_the_results": {"doubts": ["The clean slab is magnetic in PBEsol, r²SCAN+rVV10 and RPBE, which may be an artefact, and the energies there include whatever of that magnetism the metal quenches."]}, "run_times": ["relaxations with a learned potential, and not DFT, 5 runs (114 atoms): 1 to 47 s each on one shared H100.", "search for a cluster's structures on the learned potential PET-MAD-S v1.6.0 (114 atoms): 987 s on 8 vCPUs (AMD EPYC).", "search for a cluster's structures on the learned potential PET-OMat-S v1.0.0 (114 atoms): 536 s on 8 vCPUs (Intel Xeon).", "PBEsol points of a first look at a cluster, in the DFT code, 9 runs (114 atoms): 112 to 717 s each on 16 vCPUs (AMD EPYC, Intel Xeon).", "PBEsol points of a first look at a cluster (first steps chosen on PET-MAD-S v1.6.0, corrected to them), in the DFT code, 6 runs (114 atoms): 138 to 592 s each on 16 vCPUs (AMD EPYC, AMD EPYC 9755, Intel Xeon).", "PBEsol points of a first look at a cluster (first steps chosen on PET-OMat-S v1.0.0, corrected to them), in the DFT code, 7 runs (114 atoms): 148 to 469 s each on 16 vCPUs (AMD EPYC, Intel Xeon).", "PBEsol points that relax a cluster (first steps chosen on PET-MAD-S v1.6.0, corrected to them), in the DFT code (114 atoms): 280 s on 16 vCPUs (AMD EPYC).", "PBEsol points that relax a cluster, in the DFT code, 2 runs (114 atoms): 272 to 357 s each on 16 vCPUs (Intel Xeon).", "PBEsol points that relax a cluster, with the search for lower states (first steps chosen on PET-OMat-S v1.0.0, corrected to them), in the DFT code (114 atoms): 674 s on 32 vCPUs (AMD EPYC).", "PBEsol points that relax a cluster, with the search for lower states (first steps chosen on PET-MAD-S v1.6.0, corrected to them), in the DFT code, 2 runs (114 atoms): 538 to 1,194 s each on 32 vCPUs (AMD EPYC, Intel Xeon).", "PBEsol points that relax a cluster, with the search for lower states, in the DFT code (114 atoms): 817 s on 32 vCPUs (AMD EPYC).", "r²SCAN+rVV10 points that relax a cluster, with the search for lower states (first steps chosen on PET-MAD-S v1.6.0, corrected to them), in the DFT code (114 atoms): 6,065 s on 32 vCPUs (Intel Xeon).", "RPBE points that relax a cluster, with the search for lower states (first steps chosen on PET-MAD-S v1.6.0, corrected to them), in the DFT code (114 atoms): 670 s on 32 vCPUs (AMD EPYC).", "PBEsol single points of a cluster lifted off its slab, with the search for lower states, in the DFT code, 2 runs (6 atoms): 81 to 212 s each on 8 vCPUs (Intel Xeon).", "r²SCAN+rVV10 points that relax a cluster, with the search for lower states, in the DFT code (114 atoms): 1,627 s on 32 vCPUs (Intel Xeon).", "RPBE points that relax a cluster, with the search for lower states, in the DFT code (114 atoms): 925 s on 32 vCPUs (AMD EPYC)."]}